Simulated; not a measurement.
{"material": "Cmcm VB(010) on P2₁2₁2₁ GeF₂(011)", "family": "metals on semiconductors and insulators", "design": {"substrate": "GeF2", "film": "VB", "fit": 1}, "method": "One abrupt interface between two stoichiometric slabs in vacuum, at 0 K, with the film strained to the substrate. Indices are on the axes of each space group's standard setting. Each crystal was relaxed beforehand in r²SCAN+rVV10 in VASP. The learned potential PET-MAD ranked its faces and endings, and with D3 chose the arrangement, and but for magnetic metals and some other magnets set the film's thinning and inner displacements and each slab's far face, which DFT holds as they are. r²SCAN+rVV10 in our DFT code (PAW, 480 eV, dipole correction) relaxed up to 6 Å on each side of the interface, and the same atoms of each slab alone, for up to three pairs of endings. The values are those of the pair with the highest work of separation less the cost of its two cuts, which is the potential's less what the bare slabs gain in DFT. Band edges are those of the unstrained bulk crystals in HSE06, plus any spin–orbit shift from r²SCAN in VASP, lined up by the atoms' potentials in each slab's middle, and followed to the interface along any field there.", "check_against_measurements": {"summary": "The barriers were compared with published measurements on 249 pairs, whatever face was measured and with a pair's two barriers related by its measured gap, and were 0.45 eV off for electrons and 0.53 for holes (root mean square), with the largest misses on wide gaps. Their differences between two substrates under one metal beat predicting none, though for electrons only narrowly without the gaps of over 5 eV, but those between two metals on one substrate didn't: they were 0.44 eV off against 0.38, though 70% of those measured at 0.2 eV or more had the right sign. The works were compared with those of 62 pairs, mostly from liquid drops on ceramics or glass and then raised by 28% (the median by which the solid metals' calculated surface energies exceed their liquids' measured surface tensions), and were 0.76 J/m² too high on average, most of all on nitrides, SiC and diamond, and their differences were worse than predicting none (1.04 against 0.54 J/m²). The dipole is unchecked. Where two metals' barriers were calculated to differ by 0.65 eV or more, the measured difference was typically a third of that, so a ranking of metals is the calculation's, and may not hold in real contacts. The 25 electron barriers that were calculated at 0.6 eV or less, with 1.5 eV or more for holes, were 0.5 eV too low on average. About a fifth of the library was added after this comparison: most of its magnets, ordered alloys and semimetals, every crystal of over 24 atoms, and those with Pr, Nd or a noble gas. Eleven electron barriers with those metals, seven of them Cr's, were then 0.77 eV off, or 0.43 without Cr on BN, which was 2.2 eV too low. Three more were stopped unfinished.", "properties": {"electron barrier": {"bar": "missed, with an error in a change of substrate of 0.63 eV, against a bar of 0.40 and 1.31 for predicting no change", "least_change_taken_as_resolved": "0.65 eV"}, "hole barrier": {"bar": "missed, with an error in a change of substrate of 0.80 eV, against a bar of 0.40 and 1.71 for predicting no change", "least_change_taken_as_resolved": "0.8 eV"}}, "failed": {"a barrier's change between two metals on one substrate": "an error of 0.44 eV, against a bar of 0.40 and 0.38 for predicting no change", "work of separation": "an error in a change of 1.04 J/m², against a bar of 0.45 and 0.54 for predicting no change"}}, "known_limit": "Against measurements of liquid metals on crystals with a gap, this method's works of separation did worse than predicting no change. They are those of ideal, clean faces, and can be many times the measured ones, above all on diamond, SiC and nitrides.", "warnings": ["Nothing tests how far the two crystals would react in time, or whether this interface could be grown. Other faces, endings or oxygen contents can give very different values."], "caution": "Some of these results are doubtful; see the notes after them.", "substrate": {"formula": "GeF2", "space_group": "P2_12_12_1", "lattice_lengths_A": [4.41, 5.09, 7.952], "face": "(011)", "cells_in_the_ending": 1, "outer_planes_before_relaxing": "GeF, F at 0.4 Å, F₂ at 0.9 Å, Ge at 1.1 Å", "on_the_relaxed_bare_face": "each element's outermost atom lies at a depth of 0.0 Å for Ge and 0.1 Å for F", "hse06_gap_eV": 5.14, "r2scan_rvv10_gap_without_spin_orbit_coupling_eV": 4.42, "spin_orbit_coupling_included": true, "bare_ionisation_energy_eV": 7.36, "bare_electron_affinity_eV": 2.22}, "film": {"formula": "VB", "space_group": "Cmcm", "lattice_lengths_A": [3.031, 7.999, 2.955], "face": "(010)", "cells_in_the_ending": 1, "outer_planes_before_relaxing": "V, B at 0.7 Å, B at 1.7 Å, V at 2.4 Å", "on_the_relaxed_bare_face": "each element's outermost atom lies at a depth of 0.0 Å for V and 0.5 Å for B", "note": "The lattice lengths are the unstrained crystal's, and the bare levels the strained film's.", "bare_work_function_eV": 3.74}, "fit": "9 cells of VB(010) on 2 of GeF₂(011), with [001] along [100], in 83.3 Å² and 228 atoms; the film is strained by +3.8% and −0.5% in the plane and −0.5% along its normal", "values": {"electron_barrier_eV": 2.19, "hole_barrier_eV": 2.95, "work_of_separation_J_per_m2": 2.27, "shortest_distance_across_A": 1.84, "interface_dipole_eV": -0.67}, "standard_errors": {}, "definitions": {"electron_barrier_eV": "The substrate's conduction edge less the Fermi level.", "hole_barrier_eV": "The Fermi level less the substrate's valence edge.", "work_of_separation_J_per_m2": "The energy to part the interface into two relaxed slabs, with the film still strained.", "shortest_distance_across_A": "The shortest distance between an atom of the substrate and one of the film.", "interface_dipole_eV": "How far joining raises the film's levels against the substrate's, from where a common vacuum level puts them."}, "search": ["the learned potential PET-MAD, with D3's dispersion, relaxed 32 placings of 2 pairs of endings, and has a work of separation of 2.29 J/m² for this one", "GeF₂ ends, before relaxing and in one cell of its face, in GeF, F at 0.4 Å, F₂ at 0.9 Å, Ge at 1.1 Å", "VB ends, before relaxing and in one cell of its face, in V, B at 0.7 Å, B at 1.7 Å, V at 2.4 Å"], "other_endings": [], "bonding": "shortest distance across 1.84 Å (V–F, the film's atom first); contacts within 1.17 times their covalent radii and 0.7 Å of both atoms' shortest: V–F 9.6 per nm² at 1.84–2.27 Å, B–Ge 2.4 per nm² at 2.14–2.17 Å, V–Ge 10.8 per nm² at 2.48–2.63 Å", "structure": {"cell_A": [[8.82, 0.0, 0.0], [0.0, 9.442, 0.0], [0.0, 0.0, 46.08]], "symbols": "Ge F F F F Ge Ge F F F F Ge Ge F F F F Ge Ge F F F F Ge Ge F F F F Ge Ge F F F F Ge Ge F F F F Ge Ge F F F F Ge Ge F F F F Ge Ge F F F F Ge Ge F F F F Ge Ge F F F F Ge Ge F F F F Ge Ge F F F F Ge Ge F F F F Ge Ge F F F F Ge Ge F F F F Ge Ge F F F F Ge Ge F F F F Ge Ge F F F F Ge V B B V V B B V V B B V V B B V V B B V V B B V V B B V V B B V V B B V V B B V V B B V V B B V V B B V V B B V V B B V V B B V V B B V V B B V V B B V V B B V V B B V V B B V V B B V V B B V V B B V V B B V V B B V", "substrate_atoms": 120, "positions_from_the_learned_potential_A": [[1.31, 5.54, 6.89], [0.35, 3.98, 6.93], [1.91, 8.5, 7.1], [0.21, 1.14, 7.42], [4.38, 6.39, 7.81], [3.22, 2.32, 7.79], [1.01, 8.97, 8.55], [2.07, 5.08, 8.7], [2.42, 0.84, 8.96], [4.08, 2.85, 9.38], [2.61, 7.48, 9.67], [3.39, 5.87, 9.92], [1.1, 2.68, 11.03], [0.31, 1.01, 11.3], [1.89, 5.62, 11.47], [0.18, 7.77, 11.82], [4.23, 3.47, 12.09], [3.28, 9.05, 12.13], [1.08, 6.04, 13.13], [2.03, 2.18, 13.17], [2.38, 7.33, 13.44], [4.1, 0.06, 13.78], [2.52, 4.69, 13.91], [3.33, 3.0, 14.21], [1.13, 9.35, 15.34], [0.31, 7.66, 15.63], [1.89, 2.85, 15.76], [0.18, 5.02, 16.1], [4.23, 0.73, 16.38], [3.28, 6.31, 16.42], [1.08, 3.3, 17.42], [2.03, 8.88, 17.45], [2.38, 4.58, 17.73], [4.1, 6.75, 18.07], [2.52, 1.95, 18.2], [3.33, 0.26, 18.49], [1.13, 6.6, 19.63], [0.31, 4.91, 19.92], [1.89, 0.11, 20.05], [0.18, 2.28, 20.39], [4.23, 7.42, 20.66], [3.28, 3.56, 20.7], [1.08, 0.55, 21.7], [2.03, 6.13, 21.74], [2.34, 1.79, 22.09], [4.03, 3.95, 22.32], [2.46, 8.6, 22.54], [3.3, 6.95, 22.88], [1.07, 3.93, 23.94], [0.2, 2.26, 24.46], [2.01, 6.82, 24.48], [0.7, 9.29, 25.25], [4.21, 4.36, 24.9], [3.54, 1.43, 25.76], [0.63, 7.28, 25.83], [2.09, 0.73, 27.6], [1.95, 7.7, 27.15], [4.94, 1.27, 27.05], [0.58, 5.41, 27.56], [3.41, 3.78, 27.63], [5.72, 5.54, 6.89], [4.76, 3.98, 6.93], [6.32, 8.5, 7.1], [4.62, 1.14, 7.42], [8.79, 6.39, 7.81], [7.63, 2.32, 7.79], [5.42, 8.97, 8.55], [6.48, 5.08, 8.7], [6.83, 0.84, 8.96], [8.49, 2.85, 9.38], [7.02, 7.48, 9.67], [7.8, 5.87, 9.92], [5.51, 2.68, 11.03], [4.72, 1.01, 11.3], [6.3, 5.62, 11.47], [4.59, 7.77, 11.82], [8.64, 3.47, 12.09], [7.69, 9.05, 12.13], [5.49, 6.04, 13.13], [6.44, 2.18, 13.17], [6.79, 7.33, 13.44], [8.51, 0.06, 13.78], [6.93, 4.69, 13.91], [7.74, 3.0, 14.21], [5.54, 9.35, 15.34], [4.72, 7.66, 15.63], [6.3, 2.85, 15.76], [4.59, 5.02, 16.1], [8.64, 0.73, 16.38], [7.69, 6.31, 16.42], [5.49, 3.3, 17.42], [6.44, 8.88, 17.45], [6.79, 4.58, 17.73], [8.51, 6.75, 18.07], [6.93, 1.95, 18.2], [7.74, 0.26, 18.49], [5.54, 6.6, 19.63], [4.72, 4.91, 19.92], [6.3, 0.11, 20.05], [4.59, 2.28, 20.39], [8.64, 7.42, 20.66], [7.69, 3.56, 20.7], [5.49, 0.55, 21.7], [6.44, 6.13, 21.74], [6.82, 1.79, 22.02], [8.65, 3.97, 22.36], [6.93, 8.58, 22.52], [7.83, 6.97, 22.59], [5.63, 3.76, 24.01], [4.92, 1.9, 24.36], [6.32, 7.69, 25.45], [4.0, 8.83, 25.55], [8.64, 4.84, 24.81], [7.94, 0.96, 25.5], [5.17, 7.93, 26.77], [6.51, 3.37, 25.8], [8.07, 8.62, 27.26], [8.52, 1.81, 27.11], [4.6, 6.23, 26.72], [6.46, 3.89, 27.68], [0.57, 5.35, 39.19], [7.92, 3.77, 38.66], [0.57, 3.77, 37.64], [7.92, 2.2, 36.99], [0.57, 3.78, 35.34], [7.92, 5.35, 34.7], [0.57, 5.35, 33.68], [7.92, 3.78, 33.04], [0.57, 5.36, 31.36], [7.93, 3.77, 30.73], [0.58, 3.71, 29.76], [7.93, 2.22, 29.04], [0.57, 2.2, 39.19], [7.92, 0.62, 38.66], [0.57, 0.63, 37.64], [7.92, 8.5, 36.99], [0.57, 0.63, 35.34], [7.92, 2.2, 34.7], [0.57, 2.2, 33.68], [7.92, 0.63, 33.04], [0.57, 2.19, 31.38], [7.92, 0.64, 30.73], [0.56, 0.61, 29.81], [7.93, 8.52, 29.09], [0.57, 8.5, 39.19], [7.92, 6.92, 38.66], [0.57, 6.92, 37.64], [7.92, 5.35, 36.99], [0.57, 6.92, 35.34], [7.92, 8.5, 34.7], [0.57, 8.5, 33.68], [7.92, 6.92, 33.03], [0.58, 8.5, 31.39], [7.92, 6.92, 30.71], [0.57, 6.99, 29.77], [8.01, 5.3, 29.04], [3.51, 5.35, 39.19], [2.04, 3.77, 38.66], [3.51, 3.77, 37.64], [2.04, 2.2, 36.99], [3.51, 3.78, 35.34], [2.04, 5.35, 34.7], [3.51, 5.35, 33.68], [2.04, 3.78, 33.03], [3.5, 5.36, 31.36], [2.04, 3.77, 30.72], [3.5, 3.75, 29.77], [2.06, 2.1, 29.06], [3.51, 2.2, 39.19], [2.04, 0.62, 38.66], [3.51, 0.63, 37.64], [2.04, 8.5, 36.99], [3.51, 0.63, 35.34], [2.04, 2.2, 34.7], [3.51, 2.2, 33.68], [2.04, 0.63, 33.04], [3.51, 2.2, 31.37], [2.05, 0.61, 30.74], [3.54, 0.61, 29.8], [2.05, 8.61, 28.99], [3.51, 8.5, 39.19], [2.04, 6.92, 38.66], [3.51, 6.92, 37.64], [2.04, 5.35, 36.99], [3.51, 6.92, 35.34], [2.04, 8.5, 34.7], [3.51, 8.5, 33.68], [2.04, 6.92, 33.03], [3.51, 8.49, 31.38], [2.04, 6.94, 30.68], [3.49, 6.94, 29.7], [1.97, 5.31, 29.04], [6.45, 5.35, 39.19], [4.98, 3.77, 38.66], [6.45, 3.77, 37.64], [4.98, 2.2, 36.99], [6.45, 3.78, 35.34], [4.98, 5.35, 34.7], [6.45, 5.35, 33.68], [4.98, 3.78, 33.04], [6.45, 5.36, 31.37], [4.97, 3.78, 30.72], [6.45, 3.77, 29.84], [4.99, 2.19, 29.02], [6.45, 2.2, 39.19], [4.98, 0.62, 38.66], [6.45, 0.63, 37.64], [4.98, 8.5, 36.99], [6.45, 0.63, 35.34], [4.98, 2.2, 34.7], [6.45, 2.2, 33.68], [4.98, 0.63, 33.04], [6.45, 2.2, 31.38], [5.0, 0.64, 30.74], [6.47, 0.64, 29.73], [5.01, 8.52, 29.17], [6.45, 8.5, 39.19], [4.98, 6.92, 38.66], [6.45, 6.92, 37.64], [4.98, 5.35, 36.99], [6.45, 6.92, 35.34], [4.98, 8.5, 34.7], [6.45, 8.5, 33.68], [4.98, 6.92, 33.03], [6.45, 8.49, 31.37], [4.98, 6.92, 30.7], [6.47, 6.91, 29.7], [4.93, 5.36, 29.02]], "relaxed_positions_A": [[1.31, 5.54, 6.89], [0.35, 3.98, 6.93], [1.91, 8.5, 7.1], [0.21, 1.14, 7.42], [4.38, 6.39, 7.81], [3.22, 2.32, 7.79], [1.01, 8.97, 8.55], [2.07, 5.08, 8.7], [2.42, 0.84, 8.96], [4.08, 2.85, 9.38], [2.61, 7.48, 9.67], [3.39, 5.87, 9.92], [1.1, 2.68, 11.03], [0.31, 1.01, 11.3], [1.89, 5.62, 11.47], [0.18, 7.77, 11.82], [4.23, 3.47, 12.09], [3.28, 9.05, 12.13], [1.08, 6.04, 13.13], [2.03, 2.18, 13.17], [2.38, 7.33, 13.44], [4.1, 0.06, 13.78], [2.52, 4.69, 13.91], [3.33, 3.0, 14.21], [1.13, 9.35, 15.34], [0.31, 7.66, 15.63], [1.89, 2.85, 15.76], [0.18, 5.02, 16.1], [4.23, 0.73, 16.38], [3.28, 6.31, 16.42], [1.08, 3.3, 17.42], [2.03, 8.88, 17.45], [2.38, 4.58, 17.73], [4.1, 6.75, 18.07], [2.52, 1.95, 18.2], [3.33, 0.26, 18.49], [1.13, 6.6, 19.63], [0.31, 4.91, 19.92], [1.89, 0.11, 20.05], [0.18, 2.28, 20.39], [4.23, 7.42, 20.66], [3.28, 3.56, 20.7], [1.08, 0.55, 21.7], [2.03, 6.13, 21.74], [2.35, 1.8, 22.06], [3.98, 3.97, 22.32], [2.46, 8.63, 22.51], [3.28, 6.97, 22.89], [1.1, 3.92, 23.89], [0.25, 2.23, 24.33], [1.95, 6.83, 24.36], [0.69, 9.25, 25.07], [4.16, 4.05, 24.95], [3.55, 1.43, 25.56], [0.56, 7.32, 25.71], [2.13, 0.75, 27.42], [1.93, 7.74, 26.98], [4.92, 1.3, 26.85], [0.59, 5.5, 27.45], [3.45, 3.89, 27.55], [5.72, 5.54, 6.89], [4.76, 3.98, 6.93], [6.32, 8.5, 7.1], [4.62, 1.14, 7.42], [8.79, 6.39, 7.81], [7.63, 2.32, 7.79], [5.42, 8.97, 8.55], [6.48, 5.08, 8.7], [6.83, 0.84, 8.96], [8.49, 2.85, 9.38], [7.02, 7.48, 9.67], [7.8, 5.87, 9.92], [5.51, 2.68, 11.03], [4.72, 1.01, 11.3], [6.3, 5.62, 11.47], [4.59, 7.77, 11.82], [8.64, 3.47, 12.09], [7.69, 9.05, 12.13], [5.49, 6.04, 13.13], [6.44, 2.18, 13.17], [6.79, 7.33, 13.44], [8.51, 0.06, 13.78], [6.93, 4.69, 13.91], [7.74, 3.0, 14.21], [5.54, 9.35, 15.34], [4.72, 7.66, 15.63], [6.3, 2.85, 15.76], [4.59, 5.02, 16.1], [8.64, 0.73, 16.38], [7.69, 6.31, 16.42], [5.49, 3.3, 17.42], [6.44, 8.88, 17.45], [6.79, 4.58, 17.73], [8.51, 6.75, 18.07], [6.93, 1.95, 18.2], [7.74, 0.26, 18.49], [5.54, 6.6, 19.63], [4.72, 4.91, 19.92], [6.3, 0.11, 20.05], [4.59, 2.28, 20.39], [8.64, 7.42, 20.66], [7.69, 3.56, 20.7], [5.49, 0.55, 21.7], [6.44, 6.13, 21.74], [6.82, 1.8, 21.98], [8.61, 3.99, 22.34], [6.95, 8.6, 22.49], [7.81, 6.98, 22.6], [5.63, 3.7, 23.97], [5.01, 1.81, 24.14], [6.36, 7.92, 25.33], [3.97, 8.96, 25.32], [8.68, 4.79, 24.81], [7.94, 0.99, 25.42], [5.07, 7.92, 26.57], [6.59, 3.24, 25.6], [8.15, 8.69, 27.15], [8.62, 1.85, 26.98], [4.43, 6.4, 25.99], [6.52, 3.9, 27.57], [0.59, 5.4, 39.09], [7.94, 3.82, 38.56], [0.59, 3.83, 37.54], [7.94, 2.25, 36.89], [0.59, 3.83, 35.23], [7.94, 5.4, 34.59], [0.59, 5.4, 33.58], [7.94, 3.83, 32.92], [0.59, 5.41, 31.26], [7.96, 3.82, 30.62], [0.6, 3.76, 29.63], [7.96, 2.27, 28.91], [0.59, 2.26, 39.09], [7.94, 0.68, 38.56], [0.59, 0.68, 37.54], [7.94, 8.55, 36.89], [0.59, 0.68, 35.23], [7.94, 2.25, 34.59], [0.59, 2.25, 33.58], [7.94, 0.68, 32.93], [0.59, 2.24, 31.27], [7.94, 0.69, 30.61], [0.58, 0.66, 29.68], [7.94, 8.57, 28.98], [0.59, 8.55, 39.09], [7.94, 6.97, 38.56], [0.59, 6.98, 37.54], [7.94, 5.4, 36.89], [0.59, 6.98, 35.23], [7.94, 8.55, 34.59], [0.59, 8.55, 33.58], [7.95, 6.98, 32.92], [0.6, 8.55, 31.27], [7.94, 6.98, 30.6], [0.59, 7.04, 29.67], [8.01, 5.36, 28.91], [3.53, 5.4, 39.09], [2.06, 3.82, 38.56], [3.53, 3.83, 37.54], [2.06, 2.25, 36.89], [3.53, 3.83, 35.23], [2.06, 5.4, 34.59], [3.53, 5.4, 33.58], [2.07, 3.83, 32.92], [3.52, 5.41, 31.27], [2.05, 3.82, 30.62], [3.52, 3.81, 29.68], [2.08, 2.16, 28.9], [3.53, 2.26, 39.09], [2.06, 0.68, 38.56], [3.53, 0.68, 37.54], [2.06, 8.55, 36.89], [3.53, 0.68, 35.23], [2.06, 2.25, 34.59], [3.53, 2.25, 33.58], [2.06, 0.68, 32.93], [3.53, 2.25, 31.27], [2.07, 0.67, 30.61], [3.56, 0.68, 29.67], [2.1, 8.66, 28.8], [3.53, 8.55, 39.09], [2.06, 6.97, 38.56], [3.53, 6.98, 37.54], [2.06, 5.4, 36.89], [3.53, 6.98, 35.23], [2.06, 8.55, 34.59], [3.53, 8.55, 33.58], [2.06, 6.97, 32.92], [3.54, 8.53, 31.25], [2.07, 6.99, 30.57], [3.52, 6.96, 29.59], [1.98, 5.38, 28.92], [6.47, 5.4, 39.09], [5.0, 3.82, 38.56], [6.47, 3.83, 37.54], [5.0, 2.25, 36.89], [6.47, 3.83, 35.23], [5.0, 5.4, 34.59], [6.47, 5.4, 33.58], [5.0, 3.83, 32.93], [6.47, 5.41, 31.28], [4.99, 3.82, 30.64], [6.47, 3.83, 29.73], [5.01, 2.27, 28.9], [6.47, 2.26, 39.09], [5.0, 0.68, 38.56], [6.47, 0.68, 37.54], [5.0, 8.55, 36.89], [6.47, 0.68, 35.23], [5.0, 2.25, 34.59], [6.47, 2.25, 33.58], [5.0, 0.68, 32.92], [6.47, 2.25, 31.27], [5.02, 0.69, 30.61], [6.49, 0.69, 29.6], [5.0, 8.53, 29.05], [6.47, 8.55, 39.09], [5.0, 6.97, 38.56], [6.47, 6.98, 37.54], [5.0, 5.4, 36.89], [6.47, 6.98, 35.23], [5.0, 8.55, 34.59], [6.47, 8.55, 33.58], [5.0, 6.97, 32.92], [6.47, 8.54, 31.25], [5.0, 6.96, 30.61], [6.49, 6.96, 29.59], [4.99, 5.38, 28.98]], "largest_force_eV_per_A": 0.06}, "notes_on_the_results": {"warnings": ["The joined cell has rearranged, moving an atom of F in GeF₂ by 3.0 Å, and another search could end elsewhere.", "The crystals have begun to react or mix, and the values include that. These atoms have lost at least half of their shortest bonds to their own crystal, and are bonded to the other: 2 F of GeF₂ (from Ge to V) and 2 Ge of GeF₂ (from F to B)."]}, "run_times": ["structure search with the learned potential PET-MAD and D3 (228 atoms): 828 s on 16 vCPUs (AMD EPYC).", "r²SCAN+rVV10 potentials and edges of a bulk crystal in our DFT code (12 atoms): 6 s on 16 vCPUs (AMD EPYC).", "HSE06 band edges of a bulk crystal in our DFT code (12 atoms): 11 s on 16 vCPUs (AMD EPYC).", "r²SCAN+rVV10 relaxation of a slab in our DFT code, 4 runs (108 to 228 atoms): 64 to 2,231 s each on 16 vCPUs (Intel Xeon).", "r²SCAN+rVV10 single point of a slab in our DFT code (228 atoms): 312 s on 60 vCPUs (AMD EPYC).", "r²SCAN+rVV10 single point of a slab in our DFT code (120 atoms): 134 s on 16 vCPUs (Intel Xeon).", "r²SCAN+rVV10 single point of a slab in our DFT code (108 atoms): 296 s on 16 vCPUs (Intel Xeon)."]}